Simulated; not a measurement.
{"material": "Pm-3m Ca₃BiN(110) on F-43m BN(110)", "family": "junctions of semiconductors and insulators", "design": {"substrate": "BN F-43m", "film": "Ca3BiN", "fit": 1}, "method": "One abrupt interface between two stoichiometric slabs in vacuum, at 0 K, with the film strained to the substrate. Indices are on the axes of each space group's standard setting. Each crystal was relaxed beforehand in r²SCAN+rVV10 in VASP. The learned potential PET-MAD ranked its faces and endings, and with D3 chose the arrangement, and but for magnetic metals and some other magnets set the film's thinning and inner displacements and each slab's far face, which DFT holds as they are. r²SCAN+rVV10 in our DFT code (PAW, 480 eV, dipole correction) relaxed up to 6 Å on each side of the interface, and the same atoms of each slab alone, for up to three pairs of endings. The values are those of the pair with the highest work of separation less the cost of its two cuts, which is the potential's less what the bare slabs gain in DFT. Band edges are those of the unstrained bulk crystals in HSE06, plus any spin–orbit shift, lined up by the atoms' potentials in each slab's middle, and followed to the interface along any field there. The spin–orbit shifts of Ca₃BiN are HSE06's own, on that build. They're how far the whole zone's edges move, against the mean potential, when the coupling is turned on.", "check_against_measurements": {"summary": "The valence offsets were compared with published measurements on 103 pairs, whatever face was measured, and the conduction offsets on 40, many of them derived from measured gaps. They were 0.91 and 0.93 eV off (root mean square). Half of the valence offsets were within 0.38 eV, but 19 missed by over 1 eV, and the worst by 3.9 eV. Sorted afterwards, those with a face that is said to be made neutral by a partly filled plane, or with a warning of a field, did no better than predicting no change, and those with a gap of over 6 eV were about 1.2 eV off. The work and the dipole are unchecked. About a fifth of the library was added after this comparison: most of its magnets, ordered alloys and semimetals, every crystal of over 24 atoms, and those with Pr, Nd or a noble gas.", "properties": {"valence offset": {"bar": "missed, with a mean error in a change of 0.92 eV, against a bar of 0.35 and 1.76 for predicting no change", "least_change_taken_as_resolved": "0.95 eV"}, "conduction offset": {"bar": "missed, with a mean error in a change of 0.70 eV, against a bar of 0.35 and 1.42 for predicting no change", "least_change_taken_as_resolved": "0.95 eV"}}}, "known_limit": "Our DFT code often warns that a k-mesh, which is shifted off Γ, lacks the crystal's symmetry. For 107 bulk crystals with that warning, the HSE06 gaps were within 0.1 eV of VASP's. Its effect on the slabs is untested.", "warnings": ["Nothing tests how far the two crystals would react in time, or whether this interface could be grown. Other faces, endings or oxygen contents can give very different values."], "caution": "Some of these results are doubtful; see the notes after them.", "substrate": {"formula": "BN", "space_group": "F-43m", "lattice_lengths_A": [3.611, 3.611, 3.611], "face": "(110)", "cells_in_the_ending": 1, "outer_planes_before_relaxing": "BN, BN at 1.3 Å, BN at 2.6 Å", "on_the_relaxed_bare_face": "each element's outermost atom lies at a depth of 0.0 Å for N and 0.2 Å for B", "hse06_gap_eV": 5.79, "r2scan_rvv10_gap_without_spin_orbit_coupling_eV": 4.96, "spin_orbit_coupling_included": false, "bare_ionisation_energy_eV": 7.96, "bare_electron_affinity_eV": 2.17}, "film": {"formula": "Ca3BiN", "space_group": "Pm-3m", "lattice_lengths_A": [4.877, 4.877, 4.877], "face": "(110)", "cells_in_the_ending": 1, "outer_planes_before_relaxing": "Ca, CaBiN at 1.7 Å (the cut goes through a plane of Ca₂, and leaves it partly filled, with Ca)", "on_the_relaxed_bare_face": "each element's outermost atom lies at a depth of 0.0 Å for Ca, 1.3 Å for Bi and 1.4 Å for N", "note": "The lattice lengths are the unstrained crystal's, and the bare levels the strained film's.", "hse06_gap_eV": 0.6, "r2scan_rvv10_gap_without_spin_orbit_coupling_eV": 0.7, "spin_orbit_coupling_included": true, "bare_ionisation_energy_eV": 2.13, "bare_electron_affinity_eV": 1.53}, "fit": "1 cell of Ca₃BiN(110) on 4 of BN(110), with [001] along [1-10], in 36.9 Å² and 123 atoms; the film is strained by +4.7% and +4.7% in the plane and −1.7% along its normal", "values": {"valence_offset_eV": 4.44, "conduction_offset_eV": -0.75, "work_of_separation_J_per_m2": 0.61, "shortest_distance_across_A": 2.58, "interface_dipole_eV": -1.39, "alignment": "straddling (type I), with the lower conduction edge in Ca₃BiN and the higher valence edge in Ca₃BiN"}, "standard_errors": {}, "definitions": {"valence_offset_eV": "The film's valence edge less the substrate's.", "conduction_offset_eV": "The film's conduction edge less the substrate's.", "work_of_separation_J_per_m2": "The energy to part the interface into two relaxed slabs, with the film still strained.", "shortest_distance_across_A": "The shortest distance between an atom of the substrate and one of the film.", "interface_dipole_eV": "How far joining raises the film's levels against the substrate's, from where a common vacuum level puts them."}, "search": ["the learned potential PET-MAD, with D3's dispersion, relaxed 32 placings, and has a work of separation of 0.94 J/m² for this one", "BN ends, before relaxing and in one cell of its face, in BN, BN at 1.3 Å, BN at 2.6 Å", "Ca₃BiN ends, before relaxing and in one cell of its face, in Ca, CaBiN at 1.7 Å (the cut goes through a plane of Ca₂, and leaves it partly filled, with Ca)"], "other_endings": [], "bonding": "shortest distance across 2.58 Å (Ca–N, the film's atom first); contacts within 1.17 times their covalent radii and 0.7 Å of both atoms' shortest: Ca–N 5.4 per nm² at 2.58 Å, Ca–B 2.7 per nm² at 2.79 Å", "structure": {"cell_A": [[5.106, 0.0, 0.0], [0.0, 7.221, 0.0], [0.0, 0.0, 51.2]], "symbols": "B N B N B N B N B N B N B N B N B N B N B N B N B N B N B N B N B N B N B N B N B N B N B N B N B N B N B N B N B N B N B N B N B N B N B N B N B N B N B N B N B N B N B N B N Ca Ca Bi N Ca Ca Ca Bi N Ca Ca Ca Bi N Ca Ca Ca Bi N Ca Ca Ca Bi N Ca Ca Ca Bi N Ca Ca Ca Bi N Ca", "substrate_atoms": 88, "positions_from_the_learned_potential_A": [[5.11, 3.42, 6.88], [1.28, 2.76, 6.66], [1.28, 1.8, 7.88], [5.11, 0.92, 7.9], [0.0, 7.22, 9.22], [1.28, 2.71, 9.21], [1.28, 1.81, 10.47], [0.0, 0.9, 10.47], [0.0, 3.61, 11.75], [1.28, 2.71, 11.75], [1.28, 1.81, 13.03], [0.0, 0.9, 13.03], [0.0, 0.0, 14.3], [1.28, 2.71, 14.3], [1.28, 1.81, 15.58], [0.0, 0.9, 15.58], [5.11, 7.22, 16.82], [1.28, 2.71, 16.86], [1.28, 1.81, 18.14], [0.0, 0.94, 18.17], [5.11, 7.03, 19.16], [1.27, 2.8, 19.45], [5.11, 7.03, 6.88], [1.28, 6.38, 6.66], [1.28, 5.41, 7.88], [5.11, 4.53, 7.9], [0.0, 3.61, 9.22], [1.28, 6.32, 9.21], [1.28, 5.42, 10.47], [0.0, 4.51, 10.47], [0.0, 7.22, 11.75], [1.28, 6.32, 11.75], [1.28, 5.42, 13.03], [0.0, 4.51, 13.03], [0.0, 3.61, 14.3], [1.28, 6.32, 14.3], [1.28, 5.42, 15.58], [0.0, 4.51, 15.58], [5.1, 3.61, 16.82], [1.28, 6.32, 16.86], [1.28, 5.43, 18.15], [5.11, 4.55, 18.15], [0.0, 3.48, 19.15], [1.28, 6.38, 19.4], [2.55, 3.42, 6.88], [3.83, 2.76, 6.66], [3.83, 1.8, 7.88], [2.55, 0.92, 7.9], [2.55, 7.22, 9.22], [3.83, 2.71, 9.21], [3.83, 1.81, 10.47], [2.55, 0.9, 10.47], [2.55, 3.61, 11.75], [3.83, 2.71, 11.75], [3.83, 1.81, 13.03], [2.55, 0.9, 13.03], [2.55, 0.0, 14.3], [3.83, 2.71, 14.3], [3.83, 1.81, 15.58], [2.55, 0.9, 15.58], [2.55, 7.22, 16.82], [3.83, 2.71, 16.86], [3.83, 1.81, 18.14], [2.55, 0.94, 18.18], [2.55, 7.04, 19.18], [3.84, 2.8, 19.45], [2.55, 7.03, 6.88], [3.83, 6.38, 6.66], [3.83, 5.41, 7.88], [2.55, 4.53, 7.9], [2.55, 3.61, 9.22], [3.83, 6.32, 9.21], [3.83, 5.42, 10.47], [2.55, 4.51, 10.47], [2.55, 7.22, 11.75], [3.83, 6.32, 11.75], [3.83, 5.42, 13.03], [2.55, 4.51, 13.03], [2.55, 3.61, 14.3], [3.83, 6.32, 14.3], [3.83, 5.42, 15.58], [2.55, 4.51, 15.58], [2.55, 3.61, 16.82], [3.83, 6.32, 16.86], [3.83, 5.43, 18.15], [2.55, 4.54, 18.16], [2.55, 3.46, 19.18], [3.83, 6.38, 19.4], [5.1, 2.08, 44.54], [2.55, 4.05, 43.14], [2.55, 0.49, 43.27], [5.1, 3.79, 43.16], [0.0, 5.91, 41.79], [5.1, 2.24, 41.37], [2.55, 0.3, 39.86], [2.54, 4.02, 39.82], [5.1, 0.33, 39.84], [5.1, 2.14, 38.18], [5.1, 5.75, 38.18], [2.55, 3.94, 36.48], [2.55, 0.33, 36.48], [5.1, 3.95, 36.48], [5.1, 5.75, 34.78], [5.1, 2.14, 34.79], [2.55, 0.33, 33.09], [2.55, 3.94, 33.09], [5.1, 0.33, 33.09], [5.1, 2.14, 31.39], [5.1, 5.75, 31.4], [2.55, 3.94, 29.7], [2.55, 0.33, 29.7], [5.1, 3.95, 29.7], [5.1, 5.75, 28.0], [5.1, 2.14, 28.01], [2.55, 0.29, 26.32], [2.55, 4.02, 26.38], [5.1, 0.34, 26.4], [0.0, 2.22, 24.78], [0.0, 5.87, 24.35], [2.56, 4.02, 22.95], [2.55, 0.53, 23.07], [5.1, 3.79, 23.05], [5.1, 2.01, 21.57]], "relaxed_positions_A": [[5.11, 3.42, 6.88], [1.28, 2.76, 6.66], [1.28, 1.8, 7.88], [5.11, 0.92, 7.9], [0.0, 7.22, 9.22], [1.28, 2.71, 9.21], [1.28, 1.81, 10.47], [0.0, 0.9, 10.47], [0.0, 3.61, 11.75], [1.28, 2.71, 11.75], [1.28, 1.81, 13.03], [0.0, 0.9, 13.03], [0.0, 0.0, 14.3], [1.28, 2.71, 14.3], [1.28, 1.81, 15.58], [0.0, 0.9, 15.58], [5.1, 7.21, 16.84], [1.28, 2.7, 16.86], [1.28, 1.79, 18.18], [0.01, 0.92, 18.17], [5.11, 6.99, 19.19], [1.27, 2.79, 19.42], [5.11, 7.03, 6.88], [1.28, 6.38, 6.66], [1.28, 5.41, 7.88], [5.11, 4.53, 7.9], [0.0, 3.61, 9.22], [1.28, 6.32, 9.21], [1.28, 5.42, 10.47], [0.0, 4.51, 10.47], [0.0, 7.22, 11.75], [1.28, 6.32, 11.75], [1.28, 5.42, 13.03], [0.0, 4.51, 13.03], [0.0, 3.61, 14.3], [1.28, 6.32, 14.3], [1.28, 5.42, 15.58], [0.0, 4.51, 15.58], [5.11, 3.6, 16.84], [1.28, 6.32, 16.85], [1.28, 5.41, 18.17], [5.11, 4.54, 18.13], [0.0, 3.48, 19.17], [1.28, 6.34, 19.39], [2.55, 3.42, 6.88], [3.83, 2.76, 6.66], [3.83, 1.8, 7.88], [2.55, 0.92, 7.9], [2.55, 7.22, 9.22], [3.83, 2.71, 9.21], [3.83, 1.81, 10.47], [2.55, 0.9, 10.47], [2.55, 3.61, 11.75], [3.83, 2.71, 11.75], [3.83, 1.81, 13.03], [2.55, 0.9, 13.03], [2.55, 0.0, 14.3], [3.83, 2.71, 14.3], [3.83, 1.81, 15.58], [2.55, 0.9, 15.58], [2.55, 7.22, 16.85], [3.83, 2.7, 16.86], [3.83, 1.79, 18.19], [2.56, 0.92, 18.19], [2.56, 7.04, 19.29], [3.84, 2.79, 19.42], [2.55, 7.03, 6.88], [3.83, 6.38, 6.66], [3.83, 5.41, 7.88], [2.55, 4.53, 7.9], [2.55, 3.61, 9.22], [3.83, 6.32, 9.21], [3.83, 5.42, 10.47], [2.55, 4.51, 10.47], [2.55, 7.22, 11.75], [3.83, 6.32, 11.75], [3.83, 5.42, 13.03], [2.55, 4.51, 13.03], [2.55, 3.61, 14.3], [3.83, 6.32, 14.3], [3.83, 5.42, 15.58], [2.55, 4.51, 15.58], [2.55, 3.6, 16.84], [3.83, 6.32, 16.85], [3.83, 5.42, 18.17], [2.56, 4.52, 18.14], [2.55, 3.45, 19.19], [3.84, 6.34, 19.39], [5.1, 2.0, 44.4], [2.56, 3.97, 43.0], [2.55, 0.41, 43.13], [5.1, 3.71, 43.02], [0.01, 5.83, 41.65], [5.11, 2.16, 41.23], [2.56, 0.22, 39.72], [2.55, 3.94, 39.68], [5.1, 0.25, 39.7], [5.11, 2.06, 38.04], [5.11, 5.67, 38.04], [2.55, 3.86, 36.34], [2.55, 0.25, 36.34], [5.11, 3.86, 36.34], [5.11, 5.67, 34.64], [5.11, 2.06, 34.65], [2.55, 0.25, 32.95], [2.55, 3.86, 32.95], [5.11, 0.25, 32.95], [5.11, 2.06, 31.25], [5.11, 5.67, 31.26], [2.55, 3.86, 29.56], [2.55, 0.25, 29.56], [5.11, 3.86, 29.56], [5.11, 5.67, 27.86], [5.11, 2.06, 27.87], [2.55, 0.23, 26.17], [2.55, 3.92, 26.21], [5.11, 0.27, 26.19], [0.0, 2.18, 24.65], [0.0, 5.84, 24.22], [2.55, 3.99, 22.87], [2.56, 0.4, 22.78], [5.11, 3.74, 22.89], [5.11, 1.98, 21.52]], "largest_force_eV_per_A": 0.144}, "notes_on_the_results": {"warnings": ["In the slab of Ca₃BiN, the elements' potentials have shifted from the bulk's by amounts that differ by 0.35 eV, and their mean places its edges.", "Ca₃BiN's bare levels, and so the dipole, are those of its partly filled plane, and may be far from a real surface's. So may the line-up, where the crystals hardly bond.", "The comparison with measurements had no search of the whole zone, and took every spin–orbit shift from r²SCAN, so it doesn't test how the edges of Ca₃BiN are found here."]}, "run_times": ["structure search with the learned potential PET-MAD and D3 (123 atoms): 584 s on 16 vCPUs (AMD EPYC).", "r²SCAN+rVV10 potentials and edges of a bulk crystal in our DFT code, 2 runs (2 to 5 atoms): 5 s each on 16 vCPUs (AMD EPYC).", "HSE06 band edges of a bulk crystal in our DFT code, 2 runs (2 to 5 atoms): 6 to 7 s each on 16 vCPUs (AMD EPYC).", "r²SCAN+rVV10 relaxation of a slab in our DFT code, 3 runs (35 to 123 atoms): 56 to 482 s each on 16 vCPUs (Intel Xeon).", "r²SCAN+rVV10 single point of a slab in our DFT code, 3 runs (35 to 123 atoms): 28 to 144 s each on 16 vCPUs (AMD EPYC, Intel Xeon).", "HSE06 band edges of BN, at listed points and over the zone, in our DFT code (2 atoms): 7 s on 16 vCPUs (AMD EPYC).", "HSE06 band edges of Ca₃BiN, at listed points and over the zone, in our DFT code (5 atoms): 8 s on 16 vCPUs (AMD EPYC).", "HSE06 band edges of Ca₃BiN over the zone, without and with spin–orbit coupling, each started from r²SCAN, in our DFT code (5 atoms): 58 s on 16 vCPUs (Intel Xeon)."]}